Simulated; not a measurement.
{"material": "P4/mmm NbIr(100) on Fd-3m ZnGa₂O₄(100)", "family": "metals on semiconductors and insulators", "design": {"substrate": "ZnGa2O4", "film": "NbIr", "fit": 1}, "method": "One abrupt interface between two stoichiometric slabs in vacuum, at 0 K, with the film strained to the substrate. Indices are on the axes of each space group's standard setting. Each crystal was relaxed beforehand in r²SCAN+rVV10 in VASP. The learned potential PET-MAD ranked its faces and endings, and with D3 chose the arrangement, and but for magnetic metals and some other magnets set the film's thinning and inner displacements and each slab's far face, which DFT holds as they are. r²SCAN+rVV10 in our DFT code (PAW, 480 eV, dipole correction) relaxed up to 6 Å on each side of the interface, and the same atoms of each slab alone, for up to three pairs of endings. The values are those of the pair with the highest work of separation less the cost of its two cuts, which is the potential's less what the bare slabs gain in DFT. That pair's bare substrate is then looked up in a table, made once beforehand, of the slabs that this library's calculations relaxed for the same cut of that face. The lowest in the same cell and on the same k-mesh is taken, unless one on another mesh, or in a smaller cell that tiles this one, is clearly lower. Any with more paired anions is passed over. The table's slab is run as it stands, in this cell and on this k-mesh, and here it's 0.26 J/m² lower than the search's own. So the work of separation, the substrate's bare levels and the dipole are that slab's. The bare film is the search's own, and may not be its lowest. The field that carries the joined cell's band edges to the interface is still fitted with the search's own slab. Band edges are those of the unstrained bulk crystals in HSE06, plus any spin–orbit shift, lined up by the atoms' potentials in each slab's middle, and followed to the interface along any field there. The spin–orbit shifts of ZnGa₂O₄ are from r²SCAN in VASP. For ZnGa₂O₄, VASP's first run ended with a residual of over 0.02 in its density, so the shifts are a second's, which left the kinetic energy's density unmixed.", "check_against_measurements": {"summary": "The barriers were compared with published measurements on 249 pairs, whatever face was measured and with a pair's two barriers related by its measured gap, and were 0.45 eV off for electrons and 0.53 for holes (root mean square), with the largest misses on wide gaps. Their differences between two substrates under one metal beat predicting none, though for electrons only narrowly without the gaps of over 5 eV, but those between two metals on one substrate didn't: they were 0.44 eV off against 0.38, though 70% of those measured at 0.2 eV or more had the right sign. The works were compared with those of 62 pairs, mostly from liquid drops on ceramics or glass and then raised by 28% (the median by which the solid metals' calculated surface energies exceed their liquids' measured surface tensions), and were 0.76 J/m² too high on average, most of all on nitrides, SiC and diamond, and their differences were worse than predicting none (1.04 against 0.54 J/m²). The dipole is unchecked. Where two metals' barriers were calculated to differ by 0.65 eV or more, the measured difference was typically a third of that, so a ranking of metals is the calculation's, and may not hold in real contacts. The 25 electron barriers that were calculated at 0.6 eV or less, with 1.5 eV or more for holes, were 0.5 eV too low on average. About a fifth of the library was added after this comparison: most of its magnets, ordered alloys and semimetals, every crystal of over 24 atoms, and those with Pr, Nd or a noble gas. Eleven electron barriers with those metals, seven of them Cr's, were then 0.77 eV off, or 0.43 without Cr on BN, which was 2.2 eV too low. Three more were stopped unfinished.", "properties": {"electron barrier": {"bar": "missed, with an error in a change of substrate of 0.63 eV, against a bar of 0.40 and 1.31 for predicting no change", "least_change_taken_as_resolved": "0.65 eV"}, "hole barrier": {"bar": "missed, with an error in a change of substrate of 0.80 eV, against a bar of 0.40 and 1.71 for predicting no change", "least_change_taken_as_resolved": "0.8 eV"}}, "failed": {"a barrier's change between two metals on one substrate": "an error of 0.44 eV, against a bar of 0.40 and 0.38 for predicting no change", "work of separation": "an error in a change of 1.04 J/m², against a bar of 0.45 and 0.54 for predicting no change"}}, "known_limit": "Against measurements of liquid metals on crystals with a gap, this method's works of separation did worse than predicting no change. They are those of ideal, clean faces, and can be many times the measured ones, above all on diamond, SiC and nitrides. Our DFT code often warns that a k-mesh, which is shifted off Γ, lacks the crystal's symmetry. For 107 bulk crystals with that warning, the HSE06 gaps were within 0.1 eV of VASP's. Its effect on the slabs is untested.", "warnings": ["Nothing tests how far the two crystals would react in time, or whether this interface could be grown. Other faces, endings or oxygen contents can give very different values."], "caution": "Some of these results are doubtful; see the notes after them.", "substrate": {"formula": "ZnGa2O4", "space_group": "Fd-3m", "lattice_lengths_A": [8.322, 8.322, 8.322], "face": "(100)", "cells_in_the_ending": 1, "outer_planes_before_relaxing": "GaO₂, Zn at 1.1 Å, Ga₂O₄ at 2.2 Å (the cut goes through a plane of Ga₂O₄, and leaves it partly filled, with GaO₂)", "on_the_relaxed_bare_face": "each element's outermost atom lies at a depth of 0.0 Å for O, 1.1 Å for Ga and 1.4 Å for Zn", "hse06_gap_eV": 4.41, "r2scan_rvv10_gap_without_spin_orbit_coupling_eV": 3.2, "spin_orbit_coupling_included": true, "bare_ionisation_energy_eV": 8.93, "bare_electron_affinity_eV": 4.51}, "film": {"formula": "NbIr", "space_group": "P4/mmm", "lattice_lengths_A": [2.853, 2.853, 3.857], "face": "(100)", "cells_in_the_ending": 1, "outer_planes_before_relaxing": "Nb, Ir at 1.4 Å, Nb at 2.9 Å", "on_the_relaxed_bare_face": "each element's outermost atom lies at a depth of 0.0 Å for Nb and 1.1 Å for Ir", "note": "The lattice lengths are the unstrained crystal's, and the bare levels the strained film's.", "bare_work_function_eV": 3.79}, "fit": "6 cells of NbIr(100) on 2 of ZnGa₂O₄(100), with [010] along [011], in 69.3 Å² and 186 atoms; the film is strained by +3.1% and +1.7% in the plane and −1.9% along its normal", "values": {"electron_barrier_eV": 0.83, "hole_barrier_eV": 3.59, "work_of_separation_J_per_m2": 3.01, "shortest_distance_across_A": 2.01, "interface_dipole_eV": -1.56}, "standard_errors": {}, "definitions": {"electron_barrier_eV": "The substrate's conduction edge less the Fermi level.", "hole_barrier_eV": "The Fermi level less the substrate's valence edge.", "work_of_separation_J_per_m2": "The energy to part the interface into two relaxed slabs, with the film still strained.", "shortest_distance_across_A": "The shortest distance between an atom of the substrate and one of the film.", "interface_dipole_eV": "How far joining raises the film's levels against the substrate's, from where a common vacuum level puts them."}, "search": ["the learned potential PET-MAD, with D3's dispersion, relaxed 32 placings of 4 pairs of endings, and has a work of separation of 3.56 J/m² for this one, against its own bare slabs", "ZnGa₂O₄ ends, before relaxing and in one cell of its face, in GaO₂, Zn at 1.1 Å, Ga₂O₄ at 2.2 Å (the cut goes through a plane of Ga₂O₄, and leaves it partly filled, with GaO₂)", "NbIr ends, before relaxing and in one cell of its face, in Nb, Ir at 1.4 Å, Nb at 2.9 Å", "NbIr's (100) is (110) on the fcc-like axes that are often used for it"], "other_endings": ["with ZnGa₂O₄ ending in another arrangement of the same planes, the search's own cells rank 0.79 J/m² behind in the same DFT, and that pair was taken no further"], "bonding": "shortest distance across 2.01 Å (Nb–O, the film's atom first); contacts within 1.17 times their covalent radii and 0.7 Å of both atoms' shortest: Nb–O 11.6 per nm² at 2.01–2.17 Å, Ir–Ga 1.4 per nm² at 2.49 Å, Nb–Ga 4.3 per nm² at 2.63–2.84 Å", "structure": {"cell_A": [[5.885, 0.0, 0.0], [0.0, 11.77, 0.0], [0.0, 0.0, 46.08]], "symbols": "O Ga O Zn O O Ga Ga O O Zn O O Ga Ga O O Zn O O Ga Ga O O Zn O O Ga Ga O O Zn O O Ga Ga O O Zn O O Ga Ga O O Zn O O Ga Ga O O Zn O O Ga Ga O O Zn O Ga O O Ga O Zn O O Ga Ga O O Zn O O Ga Ga O O Zn O O Ga Ga O O Zn O O Ga Ga O O Zn O O Ga Ga O O Zn O O Ga Ga O O Zn O O Ga Ga O O Zn O O Ga Ga O O Zn O Ga O Ir Nb Ir Nb Ir Nb Ir Nb Ir Nb Ir Nb Ir Nb Ir Nb Ir Nb Ir Nb Ir Nb Ir Nb Ir Nb Ir Nb Ir Nb Ir Nb Ir Nb Ir Nb Ir Nb Ir Nb Ir Nb Ir Nb Ir Nb Ir Nb Ir Nb Ir Nb Ir Nb Ir Nb Ir Nb Ir Nb", "substrate_atoms": 126, "positions_from_the_learned_potential_A": [[1.33, 3.34, 6.61], [5.81, 4.23, 7.08], [4.41, 11.14, 6.99], [2.41, 2.98, 8.07], [5.83, 1.24, 8.92], [0.04, 4.49, 9.01], [4.34, 11.77, 8.8], [1.34, 0.02, 9.24], [2.82, 4.59, 9.15], [2.85, 1.34, 9.01], [5.87, 2.82, 10.08], [1.6, 0.03, 11.12], [4.25, 0.01, 10.96], [2.97, 1.47, 11.11], [2.95, 4.43, 11.11], [4.27, 2.94, 11.19], [1.62, 2.93, 11.19], [5.8, 11.77, 12.15], [2.94, 4.28, 13.09], [2.94, 1.61, 13.09], [1.47, 2.94, 13.18], [4.41, 2.94, 13.18], [-0.0, 1.61, 13.28], [-0.0, 4.28, 13.28], [2.94, -0.0, 14.22], [4.55, 2.94, 15.17], [1.34, 2.94, 15.17], [-0.0, 4.41, 15.26], [-0.0, 1.47, 15.26], [1.34, -0.0, 15.36], [4.55, -0.0, 15.36], [2.94, 2.94, 16.3], [-0.0, 1.34, 17.25], [-0.0, 4.55, 17.25], [4.41, -0.0, 17.34], [1.47, -0.0, 17.34], [2.94, 4.55, 17.44], [2.94, 1.34, 17.44], [0.0, 2.94, 18.38], [1.61, -0.0, 19.33], [4.28, -0.0, 19.33], [2.94, 1.47, 19.42], [2.94, 4.41, 19.42], [4.28, 2.94, 19.52], [1.61, 2.94, 19.52], [0.0, 11.75, 20.4], [2.94, 4.27, 21.41], [2.94, 1.61, 21.4], [1.47, 2.94, 21.47], [4.41, 2.94, 21.47], [5.88, 1.63, 21.48], [5.88, 4.29, 21.68], [2.94, 0.02, 22.58], [4.54, 2.85, 23.47], [1.33, 2.85, 23.48], [5.88, 4.35, 23.67], [5.88, 1.39, 23.38], [1.3, 0.04, 23.63], [4.59, 0.04, 23.62], [2.93, 2.83, 24.63], [5.85, 3.91, 25.57], [2.95, 5.52, 25.12], [2.95, 10.94, 25.6], [1.33, 9.23, 6.61], [5.81, 10.11, 7.08], [4.41, 5.25, 6.99], [2.41, 8.87, 8.07], [5.83, 7.13, 8.92], [0.04, 10.37, 9.01], [4.34, 5.88, 8.8], [1.34, 5.91, 9.24], [2.82, 10.47, 9.15], [2.85, 7.22, 9.01], [5.87, 8.7, 10.08], [1.6, 5.92, 11.12], [4.25, 5.89, 10.96], [2.97, 7.36, 11.11], [2.95, 10.31, 11.11], [4.27, 8.83, 11.19], [1.62, 8.81, 11.19], [5.8, 5.88, 12.15], [2.94, 10.16, 13.09], [2.94, 7.49, 13.09], [1.47, 8.83, 13.18], [4.41, 8.83, 13.18], [-0.0, 7.49, 13.28], [-0.0, 10.16, 13.28], [2.94, 5.88, 14.22], [4.55, 8.83, 15.17], [1.34, 8.83, 15.17], [-0.0, 10.3, 15.26], [-0.0, 7.36, 15.26], [1.34, 5.88, 15.36], [4.55, 5.88, 15.36], [2.94, 8.83, 16.3], [-0.0, 7.22, 17.25], [-0.0, 10.43, 17.25], [4.41, 5.88, 17.34], [1.47, 5.88, 17.34], [2.94, 10.43, 17.44], [2.94, 7.22, 17.44], [0.0, 8.83, 18.38], [1.61, 5.88, 19.33], [4.28, 5.88, 19.33], [2.94, 7.36, 19.42], [2.94, 10.3, 19.42], [4.28, 8.83, 19.52], [1.61, 8.83, 19.52], [0.0, 5.87, 20.47], [2.95, 10.16, 21.43], [2.95, 7.5, 21.41], [1.47, 8.83, 21.5], [4.42, 8.83, 21.5], [0.0, 7.45, 21.69], [0.0, 10.14, 21.55], [2.94, 5.89, 22.41], [4.57, 8.86, 23.51], [1.33, 8.86, 23.51], [0.01, 10.42, 23.49], [0.01, 7.3, 23.66], [1.4, 5.8, 23.8], [4.49, 5.81, 23.79], [2.95, 9.19, 24.57], [0.02, 7.55, 25.62], [0.01, 9.48, 25.92], [2.96, 7.4, 25.63], [0.16, 5.48, 39.47], [4.57, 7.45, 38.36], [0.16, 5.48, 36.81], [4.57, 7.44, 35.42], [0.16, 5.48, 34.01], [4.57, 7.44, 32.61], [0.15, 5.45, 31.22], [4.55, 7.44, 29.91], [0.11, 5.5, 28.44], [4.42, 7.41, 27.16], [0.16, 1.56, 39.47], [4.57, 3.53, 38.36], [0.16, 1.56, 36.81], [4.57, 3.52, 35.42], [0.16, 1.55, 34.01], [4.57, 3.52, 32.61], [0.15, 1.56, 31.16], [4.57, 3.48, 29.81], [0.12, 1.56, 28.22], [4.38, 3.62, 26.96], [0.16, 9.4, 39.47], [4.57, 11.37, 38.36], [0.16, 9.4, 36.81], [4.57, 11.37, 35.42], [0.16, 9.4, 34.01], [4.57, 11.36, 32.61], [0.15, 9.43, 31.22], [4.56, 11.39, 29.82], [0.11, 9.4, 28.45], [4.34, 11.33, 26.97], [3.11, 5.48, 39.47], [1.63, 7.45, 38.36], [3.1, 5.48, 36.81], [1.63, 7.44, 35.42], [3.1, 5.48, 34.01], [1.63, 7.44, 32.61], [3.09, 5.45, 31.19], [1.6, 7.45, 29.91], [3.04, 5.45, 28.37], [1.51, 7.41, 27.16], [3.11, 1.56, 39.47], [1.63, 3.53, 38.36], [3.1, 1.56, 36.81], [1.63, 3.52, 35.42], [3.1, 1.55, 34.01], [1.63, 3.52, 32.61], [3.1, 1.55, 31.16], [1.62, 3.48, 29.81], [3.06, 1.58, 28.22], [1.37, 3.6, 26.95], [3.11, 9.4, 39.47], [1.63, 11.37, 38.36], [3.1, 9.4, 36.81], [1.63, 11.37, 35.42], [3.1, 9.4, 34.01], [1.63, 11.36, 32.61], [3.09, 9.43, 31.22], [1.61, 11.39, 29.82], [3.05, 9.4, 28.44], [1.54, 11.35, 26.98]], "relaxed_positions_A": [[1.33, 3.34, 6.61], [5.81, 4.23, 7.08], [4.41, 11.14, 6.99], [2.41, 2.98, 8.07], [5.83, 1.24, 8.92], [0.04, 4.49, 9.01], [4.34, 11.77, 8.8], [1.34, 0.02, 9.24], [2.82, 4.59, 9.15], [2.85, 1.34, 9.01], [5.87, 2.82, 10.08], [1.6, 0.03, 11.12], [4.25, 0.01, 10.96], [2.97, 1.47, 11.11], [2.95, 4.43, 11.11], [4.27, 2.94, 11.19], [1.62, 2.93, 11.19], [5.8, 11.77, 12.15], [2.94, 4.28, 13.09], [2.94, 1.61, 13.09], [1.47, 2.94, 13.18], [4.41, 2.94, 13.18], [0.0, 1.61, 13.28], [0.0, 4.28, 13.28], [2.94, 0.0, 14.22], [4.55, 2.94, 15.17], [1.34, 2.94, 15.17], [0.0, 4.41, 15.26], [0.0, 1.47, 15.26], [1.34, 0.0, 15.36], [4.55, 0.0, 15.36], [2.94, 2.94, 16.3], [0.0, 1.34, 17.25], [0.0, 4.55, 17.25], [4.41, 0.0, 17.34], [1.47, 0.0, 17.34], [2.94, 4.55, 17.44], [2.94, 1.34, 17.44], [0.0, 2.94, 18.38], [1.61, 0.0, 19.33], [4.28, 0.0, 19.33], [2.94, 1.47, 19.42], [2.94, 4.41, 19.42], [4.28, 2.94, 19.52], [1.61, 2.94, 19.52], [-0.0, 11.75, 20.43], [2.94, 4.28, 21.4], [2.94, 1.61, 21.39], [1.47, 2.94, 21.49], [4.42, 2.94, 21.49], [5.88, 1.63, 21.48], [5.89, 4.29, 21.67], [2.94, 0.02, 22.6], [4.55, 2.86, 23.47], [1.34, 2.85, 23.47], [5.89, 4.35, 23.7], [5.88, 1.38, 23.4], [1.29, 0.04, 23.6], [4.59, 0.04, 23.61], [2.95, 2.88, 24.63], [5.9, 3.91, 25.58], [2.95, 5.54, 25.15], [2.9, 10.83, 25.63], [1.33, 9.23, 6.61], [5.81, 10.11, 7.08], [4.41, 5.25, 6.99], [2.41, 8.87, 8.07], [5.83, 7.13, 8.92], [0.04, 10.37, 9.01], [4.34, 5.88, 8.8], [1.34, 5.91, 9.24], [2.82, 10.47, 9.15], [2.85, 7.22, 9.01], [5.87, 8.7, 10.08], [1.6, 5.92, 11.12], [4.25, 5.89, 10.96], [2.97, 7.36, 11.11], [2.95, 10.31, 11.11], [4.27, 8.83, 11.19], [1.62, 8.81, 11.19], [5.8, 5.88, 12.15], [2.94, 10.16, 13.09], [2.94, 7.49, 13.09], [1.47, 8.83, 13.18], [4.41, 8.83, 13.18], [0.0, 7.49, 13.28], [0.0, 10.16, 13.28], [2.94, 5.88, 14.22], [4.55, 8.83, 15.17], [1.34, 8.83, 15.17], [0.0, 10.3, 15.26], [0.0, 7.36, 15.26], [1.34, 5.88, 15.36], [4.55, 5.88, 15.36], [2.94, 8.83, 16.3], [0.0, 7.22, 17.25], [0.0, 10.43, 17.25], [4.41, 5.88, 17.34], [1.47, 5.88, 17.34], [2.94, 10.43, 17.44], [2.94, 7.22, 17.44], [0.0, 8.83, 18.38], [1.61, 5.88, 19.33], [4.28, 5.88, 19.33], [2.94, 7.36, 19.42], [2.94, 10.3, 19.42], [4.28, 8.83, 19.52], [1.61, 8.83, 19.52], [0.0, 5.87, 20.48], [2.94, 10.16, 21.42], [2.94, 7.49, 21.4], [1.47, 8.83, 21.51], [4.42, 8.83, 21.51], [0.0, 7.44, 21.68], [-0.0, 10.13, 21.55], [2.94, 5.89, 22.44], [4.55, 8.83, 23.48], [1.33, 8.84, 23.48], [-0.01, 10.41, 23.52], [0.0, 7.3, 23.67], [1.4, 5.81, 23.8], [4.49, 5.8, 23.81], [2.94, 9.17, 24.54], [0.02, 7.59, 25.61], [-0.02, 9.51, 25.92], [2.94, 7.43, 25.62], [0.14, 5.5, 39.45], [4.54, 7.47, 38.33], [0.13, 5.5, 36.78], [4.54, 7.46, 35.39], [0.13, 5.5, 33.98], [4.54, 7.46, 32.58], [0.13, 5.48, 31.2], [4.55, 7.47, 29.89], [0.1, 5.5, 28.42], [4.41, 7.42, 27.18], [0.14, 1.58, 39.45], [4.54, 3.55, 38.33], [0.13, 1.57, 36.78], [4.54, 3.54, 35.39], [0.13, 1.57, 33.98], [4.54, 3.54, 32.58], [0.13, 1.58, 31.16], [4.54, 3.52, 29.82], [0.09, 1.6, 28.26], [4.48, 3.57, 27.0], [0.14, 9.42, 39.45], [4.54, 11.39, 38.33], [0.13, 9.42, 36.78], [4.54, 11.39, 35.39], [0.13, 9.42, 33.98], [4.54, 11.38, 32.58], [0.13, 9.44, 31.21], [4.55, 11.4, 29.8], [0.13, 9.43, 28.41], [4.32, 11.35, 27.0], [3.08, 5.5, 39.45], [1.6, 7.47, 38.33], [3.07, 5.5, 36.78], [1.6, 7.46, 35.39], [3.07, 5.5, 33.98], [1.6, 7.46, 32.58], [3.07, 5.47, 31.17], [1.6, 7.47, 29.9], [3.04, 5.44, 28.31], [1.48, 7.4, 27.17], [3.08, 1.58, 39.45], [1.6, 3.55, 38.33], [3.07, 1.57, 36.78], [1.6, 3.54, 35.39], [3.07, 1.57, 33.98], [1.6, 3.54, 32.58], [3.07, 1.56, 31.16], [1.59, 3.5, 29.82], [3.03, 1.6, 28.23], [1.45, 3.6, 26.99], [3.08, 9.42, 39.45], [1.6, 11.39, 38.33], [3.07, 9.42, 36.78], [1.6, 11.39, 35.39], [3.07, 9.42, 33.98], [1.6, 11.38, 32.58], [3.08, 9.45, 31.22], [1.6, 11.39, 29.81], [3.06, 9.4, 28.43], [1.55, 11.39, 27.01]], "largest_force_eV_per_A": 0.046}, "notes_on_the_results": {"warnings": ["ZnGa₂O₄'s bare levels, and so the dipole, are those of its partly filled plane, and may be far from a real surface's. So may the line-up, where the crystals hardly bond.", "The joined cell has rearranged, moving an atom of O in ZnGa₂O₄ by 2.8 Å, and another search could end elsewhere.", "The crystals have begun to react or mix, and the values include that. These atoms have lost at least half of their shortest bonds to their own crystal, and are bonded to the other: 1 O of ZnGa₂O₄ (from Ga to Nb) and 1 Ga of ZnGa₂O₄ (from O to Ir).", "Alone, the slab of ZnGa₂O₄ has rearranged, moving an atom of O by 2.9 Å. Its bare levels are that slab's, and the work is measured against it.", "The method joins the film to the table's slab again only where under 0.5 J/m² of work is left, so this joined cell is the search's own, and may not be the lowest. A lower one would have a higher work, and could have another line-up and dipole.", "The comparison with measurements had each search's own bare slabs and joined cell, so it doesn't test a work that is found this way."]}, "run_times": ["structure search with the learned potential PET-MAD and D3 (186 atoms): 709 s on 16 vCPUs (AMD EPYC).", "r²SCAN+rVV10 potentials and edges of a bulk crystal in our DFT code (14 atoms): 4 s on 16 vCPUs (AMD EPYC).", "HSE06 band edges of a bulk crystal in our DFT code (14 atoms): 18 s on 16 vCPUs (Intel Xeon).", "r²SCAN+rVV10 relaxation of a slab in our DFT code, 5 runs (60 to 186 atoms): 112 to 1,258 s each on 16 vCPUs (AMD EPYC, Intel Xeon).", "r²SCAN+rVV10 single point of a slab in our DFT code, 2 runs (186 atoms): 286 to 310 s each on 60 vCPUs (AMD EPYC).", "r²SCAN+rVV10 single point of a slab in our DFT code, 3 runs (60 to 126 atoms): 110 to 210 s each on 16 vCPUs (AMD EPYC).", "r²SCAN+rVV10 single point of the table's slab in our DFT code (126 atoms): 101 s on 16 vCPUs (Intel Xeon).", "HSE06 band edges of ZnGa₂O₄, at listed points and over the zone, in our DFT code (14 atoms): 19 s on 16 vCPUs (AMD EPYC)."]}